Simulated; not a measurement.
{"series": "Adsorption of SiMe4 on H-ended (100) faces", "what_changes": "the semiconductor", "about": "These values are gathered from the members' own records, and the series may have further members that aren't given here. A pair of members is compared in the methods that have both. The methods disagree on it if two put it in opposite orders, each by more than any stated margin, and it's otherwise too close to tell if one is within that margin. Signs are counted likewise. A percentage is null where the mean size is within the margin. Agreement between methods doesn't show that they're right.", "quantities": [{"quantity": "adsorption energy, in eV", "methods_and_checks": ["Plane-wave PAW DFT, with one adsorbate in a periodic slab's cell. A learned potential proposed the poses, r²SCAN+rVV10 relaxed the best, and the other functionals took its lowest structure, which they relaxed again on metals and left as it was elsewhere, so another form may be lower in them. Each value is for the lowest structure found in which the adsorbate stays whole, counted from the clean slab and the free adsorbate, and is negative for binding. A member that reacted in every start, or in effect in its lowest structure, is missing. Reactions weren't searched for and no barrier was calculated, so a member with no remark on a lower product may be only metastable too. Members can also differ in their cell, as each one's coverage shows, and unlike surfaces in their slab's thickness and in how fully they're ended."], "members": [{"member": "Si(100)-(2×1), with one H on each dimer atom", "note": "0.8 per nm²; no bond to the surface; its class is unchecked against measurements", "r²SCAN+rVV10": -0.28, "rev-vdW-DF2": -0.29, "RPBE-D3": -0.3, "HSE06-D3": -0.39, "ωB97M-V": -0.36}, {"member": "Si₀.₅Ge₀.₅(100)-(2×1), with one H on each dimer atom", "note": "0.8 per nm²; no bond to the surface; its class is unchecked against measurements", "r²SCAN+rVV10": -0.3, "rev-vdW-DF2": -0.3, "RPBE-D3": -0.32, "HSE06-D3": -0.42, "ωB97M-V": -0.38}, {"member": "Ge(100)-(2×1), with one H on each dimer atom", "note": "0.8 per nm²; no bond to the surface; its class is unchecked against measurements", "r²SCAN+rVV10": -0.29, "rev-vdW-DF2": -0.27, "RPBE-D3": -0.3, "HSE06-D3": -0.41, "ωB97M-V": -0.37}], "agreement": {"margin": 0.05, "all methods": {"on_each_member's_sign": {"agree": 3, "disagree": 0}, "on_each_pair's_order": {"agree": 0, "disagree": 0, "too_close_to_tell": 3}}, "rev-vdW-DF2 against r²SCAN+rVV10": {"on_each_member's_sign": {"agree": 3, "disagree": 0}, "on_each_pair's_order": {"agree": 0, "disagree": 0, "too_close_to_tell": 3}, "mean_difference": 0.00333, "mean_absolute_difference_as_percent_of_the_mean_size": 3.4, "mean_absolute_difference_in_changes_between_members_as_percent_of_their_mean_size": null}, "RPBE-D3 against r²SCAN+rVV10": {"on_each_member's_sign": {"agree": 3, "disagree": 0}, "on_each_pair's_order": {"agree": 0, "disagree": 0, "too_close_to_tell": 3}, "mean_difference": -0.0167, "mean_absolute_difference_as_percent_of_the_mean_size": 5.7, "mean_absolute_difference_in_changes_between_members_as_percent_of_their_mean_size": null}, "HSE06-D3 against r²SCAN+rVV10": {"on_each_member's_sign": {"agree": 3, "disagree": 0}, "on_each_pair's_order": {"agree": 0, "disagree": 0, "too_close_to_tell": 3}, "mean_difference": -0.117, "mean_absolute_difference_as_percent_of_the_mean_size": 40.2, "mean_absolute_difference_in_changes_between_members_as_percent_of_their_mean_size": null}, "ωB97M-V against r²SCAN+rVV10": {"on_each_member's_sign": {"agree": 3, "disagree": 0}, "on_each_pair's_order": {"agree": 0, "disagree": 0, "too_close_to_tell": 3}, "mean_difference": -0.08, "mean_absolute_difference_as_percent_of_the_mean_size": 27.6, "mean_absolute_difference_in_changes_between_members_as_percent_of_their_mean_size": null}}}]}